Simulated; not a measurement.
{"title": "Ordered monolayers of R–SH (R = undecyl) on bare Au(111)", "method": "Plane-wave PAW DFT in VASP 6.6.1, at 0 K with no vibrations. rev-vdW-DF2 relaxed the structures, and r²SCAN+rVV10, optB88-vdW and BEEF-vdW are single points on those. The three vdW-DFs use VASP's recommended PAW datasets at 500 eV, and r²SCAN+rVV10 harder ones at 600 eV. The single points have real-space projectors, a dipole correction and on a metal a finer mesh of k-points than the relaxations. Smearing is Gaussian, of 0.15 eV on a metal and otherwise 0.03, and energies are extrapolated to none. At each density, rigid molecules with extended chains were packed from random starts, the learned potential PET-MAD-S with D3 relaxed and varied the best of those, and DFT relaxed the lowest few. The free molecule is the lowest of up to four conformers, with its chain extended.", "known_errors": "This kind of calculation missed our marks against measured monolayers, each of which was compared at its measured density, or else at the one with the lowest energy per molecule. For 33 layers the change of work function was off by 0.5 to 0.6 eV (69 to 87%, by the functional), mostly too negative, which is about as poor as guessing one value. Only 8 of those were measured from a clean face, and there rev-vdW-DF2 was off by 0.4 eV (56%). The tilts of 22 were off by 23° (109%), mostly too large. The thicknesses of 13 were off by 18%, and the densities of 18 by 19%, both mostly too small. The energies are unchecked. A second, harder search of 55 random layers found a packing over 0.1 eV lower for 3 of them, by up to 0.3 eV (16%). It moved their changes of work function, which depend strongly on the packing, by about 0.14 eV (12%) on average, and by up to 1.6 eV. Finer k-points moved 16 layers' energies by at most 0.02 eV (0.3% on average). The layer is a perfect crystal with at most three molecules in its cell, on a flat face. So small a cell can space the heads unevenly, which overstates a layer's crowding. A real layer has disordered chains, domains and pinholes, and may rebuild the face, as thiolates do on Cu, Ag and Au by binding adatoms. The search started from the stated form of the head, with acidic protons free to move, so another form may be lower. No barrier to forming the layer, or to its falling apart, was calculated. The energies leave out the entropy that a gas loses on binding, and any solvent, so they don't by themselves say which density forms. ", "face": {"name": "bare Au(111)", "made": "The slab was cut from the bulk crystal, with 4 atomic layers. The lowest 2 are held at the bulk's places. It keeps the lattice constants of r²SCAN+rVV10, and was relaxed again in each layer's own cell.", "caveat": "The slab lacks the real face's herringbone reconstruction."}, "molecule": {"formula": "C₁₁H₂₄S", "smiles": "SCCCCCCCCCCC", "R": "undecyl"}, "equation": "R–SH → RS* + ½ H₂", "notation": "* marks what is on the face, and a negative energy is downhill from the clean face and the gas. A tilt is from the face's normal, and the thickness runs from the clean face's highest atom to each molecule's highest, both other than H, and is averaged over the cell's molecules. The change of work function is that of the vacuum level over the face, against that under the slab.", "layers": [{"molecules_per_nm²": 5.49, "area_per_molecule_Å²": 18.2, "molecules_in_the_cell": 2, "k_points": "6×9", "energy_of_the_equation_per_molecule_eV": {"rev-vdW-DF2": -1.27, "r²SCAN+rVV10": -1.37, "optB88-vdW": -1.61, "BEEF-vdW": -0.41}, "energy_per_area_in_rev-vdW-DF2_eV_per_nm²": -7.0, "change_of_work_function_eV": {"rev-vdW-DF2": -1.51, "r²SCAN+rVV10": -1.4, "optB88-vdW": -1.46, "BEEF-vdW": -1.27}, "work_function_of_the_clean_slab_eV": {"rev-vdW-DF2": 5.47, "r²SCAN+rVV10": 5.28, "optB88-vdW": 5.49, "BEEF-vdW": 5.37}, "tilt_of_each_tail_degrees": [26, 26], "thickness_Å": 14.5, "gauche_bonds_within_the_cell's_tails": 0, "each_molecule's_bonds_to_the_face_Å": ["S–Au 2.51, S–Au 2.53", "S–Au 2.47, S–Au 2.58"], "packings_relaxed_with_the_potential": 80, "DFT's_other_packings_above_it_eV_per_molecule": [0.0, 0.15]}, {"molecules_per_nm²": 4.58, "area_per_molecule_Å²": 21.8, "molecules_in_the_cell": 1, "k_points": "9×9", "energy_of_the_equation_per_molecule_eV": {"rev-vdW-DF2": -1.43, "r²SCAN+rVV10": -1.51, "optB88-vdW": -1.78, "BEEF-vdW": -0.79}, "energy_per_area_in_rev-vdW-DF2_eV_per_nm²": -6.6, "change_of_work_function_eV": {"rev-vdW-DF2": -1.5, "r²SCAN+rVV10": -1.4, "optB88-vdW": -1.46, "BEEF-vdW": -1.28}, "work_function_of_the_clean_slab_eV": {"rev-vdW-DF2": 5.44, "r²SCAN+rVV10": 5.25, "optB88-vdW": 5.46, "BEEF-vdW": 5.34}, "tilt_of_each_tail_degrees": [38], "thickness_Å": 13.1, "gauche_bonds_within_the_cell's_tails": 0, "each_molecule's_bonds_to_the_face_Å": ["S–Au 2.48, S–Au 2.49"], "packings_relaxed_with_the_potential": 54, "DFT's_other_packings_above_it_eV_per_molecule": [0.02, 0.03]}, {"molecules_per_nm²": 3.92, "area_per_molecule_Å²": 25.5, "molecules_in_the_cell": 2, "k_points": "4×9", "energy_of_the_equation_per_molecule_eV": {"rev-vdW-DF2": -1.42, "r²SCAN+rVV10": -1.52, "optB88-vdW": -1.73, "BEEF-vdW": -0.72}, "energy_per_area_in_rev-vdW-DF2_eV_per_nm²": -5.6, "change_of_work_function_eV": {"rev-vdW-DF2": -1.42, "r²SCAN+rVV10": -1.34, "optB88-vdW": -1.4, "BEEF-vdW": -1.21}, "work_function_of_the_clean_slab_eV": {"rev-vdW-DF2": 5.49, "r²SCAN+rVV10": 5.3, "optB88-vdW": 5.51, "BEEF-vdW": 5.39}, "tilt_of_each_tail_degrees": [48, 47], "thickness_Å": 11.8, "gauche_bonds_within_the_cell's_tails": 0, "each_molecule's_bonds_to_the_face_Å": ["S–Au 2.46, S–Au 2.48", "S–Au 2.46, S–Au 2.49"], "packings_relaxed_with_the_potential": 80, "DFT's_other_packings_above_it_eV_per_molecule": [0.02, 0.17]}], "between_the_densities": {"molecules_per_nm²_with_the_lowest_energy_per_molecule": {"rev-vdW-DF2": 4.58, "r²SCAN+rVV10": 3.92, "optB88-vdW": 4.58, "BEEF-vdW": 4.58}, "one_density_is_within_0.05_eV_of_the_lowest_in_every_method": true, "energy_of_each_added_molecule_eV": {"from 3.92 to 4.58 per nm²": {"rev-vdW-DF2": -1.5, "r²SCAN+rVV10": -1.5, "optB88-vdW": -2.0, "BEEF-vdW": -1.2}, "from 4.58 to 5.49 per nm²": {"rev-vdW-DF2": -0.5, "r²SCAN+rVV10": -0.7, "optB88-vdW": -0.8, "BEEF-vdW": 1.5}}, "note": "An added molecule's energy is a small difference between two layers, which magnifies their errors several times."}, "structure_of_one_layer": {"molecules_per_nm²": 4.58, "cell_Å": [[-0.0, 5.022, 0.0], [-4.349, -2.511, 0.0], [0.0, 0.0, 42.0]], "atoms_Å": ["Au -2.90 1.67 1.00 held", "Au -1.45 0.84 3.37 held", "Au 0.03 0.02 5.73", "Au -2.92 1.60 8.26", "Au -1.45 -0.84 1.00 held", "Au 0.00 3.35 3.37 held", "Au -2.94 0.04 5.78", "Au -1.46 -0.83 7.98", "Au 0.00 1.67 1.00 held", "Au -2.90 -1.67 3.37 held", "Au -1.43 2.47 5.78", "Au -0.09 1.70 8.28", "S -3.50 3.01 10.24", "C -4.82 2.08 11.13", "C -4.26 1.51 12.43", "C -5.28 0.59 13.12", "C -4.77 0.03 14.44", "C -5.75 -0.94 15.11", "C -5.25 -1.48 16.44", "C -6.23 -2.44 17.12", "C -5.73 -2.96 18.47", "C -6.71 -3.91 19.16", "C -6.21 -4.40 20.52", "C -7.20 -5.34 21.21", "H -5.66 2.76 11.30", "H -5.17 1.26 10.48", "H -3.35 0.92 12.21", "H -3.96 2.33 13.11", "H -5.54 -0.23 12.43", "H -6.22 1.15 13.29", "H -4.54 0.86 15.14", "H -3.81 -0.50 14.27", "H -6.72 -0.42 15.26", "H -5.96 -1.78 14.42", "H -5.04 -0.63 17.13", "H -4.28 -1.99 16.29", "H -7.20 -1.93 17.26", "H -6.43 -3.30 16.44", "H -4.76 -3.47 18.33", "H -5.52 -2.10 19.13", "H -6.91 -4.77 18.50", "H -7.68 -3.40 19.29", "H -5.24 -4.92 20.38", "H -6.00 -3.53 21.17", "H -6.82 -5.69 22.18", "H -8.16 -4.82 21.40", "H -7.42 -6.22 20.59"]}, "run_times": ["rev-vdW-DF2 relaxation of a molecule in VASP, with the learned potential PET-MAD-S choosing the steps, 2 runs (36 atoms): 299 to 651 s each on 32 vCPUs (AMD EPYC).", "single points of a molecule in VASP, in rev-vdW-DF2, optB88-vdW, BEEF-vdW (36 atoms): 422 s on 32 vCPUs (AMD EPYC).", "single points of a molecule in VASP, in r²SCAN+rVV10 (36 atoms): 440 s on 32 vCPUs (AMD EPYC).", "rev-vdW-DF2 relaxation of a molecule in VASP, with the learned potential PET-MAD-S choosing the steps (2 atoms): 160 s on 8 vCPUs (AMD EPYC).", "single points of a molecule in VASP, in rev-vdW-DF2, optB88-vdW, BEEF-vdW (2 atoms): 206 s on 8 vCPUs (AMD EPYC).", "single points of a molecule in VASP, in r²SCAN+rVV10 (2 atoms): 183 s on 8 vCPUs (AMD EPYC).", "search over packings with the learned potential PET-MAD-S and D3, 2 runs (90 to 98 atoms): 446 to 720 s each on 32 vCPUs (AMD EPYC).", "rev-vdW-DF2 relaxation in VASP, with the learned potential PET-MAD-S choosing the steps, 6 runs (90 to 98 atoms): 2,764 to 5,906 s each on 32 vCPUs (AMD EPYC, Intel Xeon).", "rev-vdW-DF2 relaxation in VASP, with the learned potential PET-MAD-S choosing the steps, 11 runs (12 to 47 atoms): 580 to 6,822 s each on 16 vCPUs (AMD EPYC, Intel Xeon).", "single points in VASP, in rev-vdW-DF2, optB88-vdW, BEEF-vdW, 2 runs (90 to 98 atoms): 1,555 to 2,437 s each on 32 vCPUs (AMD EPYC).", "single points in VASP, in r²SCAN+rVV10, 6 runs (12 to 98 atoms): 1,456 to 5,021 s each on 32 vCPUs (AMD EPYC, Intel Xeon).", "single points in VASP, in rev-vdW-DF2, with spin, 2 runs (90 to 98 atoms): 1,055 to 5,496 s each on 32 vCPUs (AMD EPYC).", "single points in VASP, in rev-vdW-DF2, optB88-vdW, BEEF-vdW, 4 runs (12 to 47 atoms): 998 to 2,439 s each on 16 vCPUs (AMD EPYC, Intel Xeon).", "search over packings with the learned potential PET-MAD-S and D3 (47 atoms): 197 s on 16 vCPUs (AMD EPYC).", "single points in VASP, in rev-vdW-DF2, with spin (47 atoms): 611 s on 16 vCPUs (AMD EPYC)."]}